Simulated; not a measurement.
{"series": "The size of a vacancy of O in crystals with a gap, at the charge +2", "what_changes": "the host", "about": "These values are gathered from the members' own records, and the series may have further members that aren't given here. A pair of members is compared in the methods that have both. The methods disagree on it if two put it in opposite orders, each by more than any stated margin, and it's otherwise too close to tell if one is within that margin. Signs are counted likewise. A percentage is null where the mean size is within the margin. Agreement between methods doesn't show that they're right.", "quantities": [{"quantity": "the relaxation volume with the Fermi level tied to the conduction band's edge, in Å³", "methods_and_checks": ["Plane-wave PAW DFT, from supercells' stresses, with each method on its own lattice. Against measurements, and as a share of their mean size, HSE06 missed the volumes of 12 dopants in Si, Ge, GaAs and diamond by 20% on average, the pressure shifts of 16 levels in Si, Ge, GaAs and InP by 19%, and the traceless dipoles of 6 defects in Si and diamond by 26%, with every clear sign right. Most of those levels' shifts are largely the band's own. No other host was checked, and so no oxide or nitride."], "members": [{"member": "anatase TiO2", "HSE06": 9.4}, {"member": "bixbyite In2O3", "HSE06": 15.8, "DD-r²SCAN": 15.1, "r²SCAN": 15.0}, {"member": "bixbyite Sc2O3", "HSE06": 5.7, "DD-r²SCAN": 5.6, "r²SCAN": 5.8}, {"member": "bixbyite Y2O3", "HSE06": 12.6, "DD-r²SCAN": 12.5, "r²SCAN": 12.0}, {"member": "crystalline InGaZnO4 with Ga and Zn ordered", "HSE06": 16.4, "DD-r²SCAN": 14.7, "r²SCAN": 14.1}, {"member": "hexagonal La2O3", "HSE06": 5.3, "DD-r²SCAN": 4.0, "r²SCAN": 4.2}, {"member": "monoclinic HfO2", "HSE06": 0.7, "DD-r²SCAN": 2.0, "r²SCAN": 1.6}, {"member": "monoclinic ZrO2", "HSE06": -0.4, "DD-r²SCAN": 0.2, "r²SCAN": 0.0}, {"member": "orthorhombic Si2N2O", "HSE06": 22.1, "DD-r²SCAN": 23.3, "r²SCAN": 23.9}, {"member": "polar Hf0.5Zr0.5O2 with its cations ordered", "HSE06": 4.6, "DD-r²SCAN": 5.3, "r²SCAN": 5.3}, {"member": "polar orthorhombic HfO2", "HSE06": 3.7, "DD-r²SCAN": 4.1, "r²SCAN": 4.1}, {"member": "quartz-type GeO2", "HSE06": -0.8, "DD-r²SCAN": -1.8, "r²SCAN": 0.1}, {"member": "rhombohedral LaAlO3", "HSE06": -2.6, "DD-r²SCAN": -2.5, "r²SCAN": -1.7}, {"member": "rock-salt MgO", "HSE06": 26.8, "DD-r²SCAN": 26.6, "r²SCAN": 26.1}, {"member": "rutile GeO2", "HSE06": 20.5, "DD-r²SCAN": 19.7, "r²SCAN": 19.7}, {"member": "rutile SnO2", "HSE06": 19.0, "DD-r²SCAN": 18.4, "r²SCAN": 18.3}, {"member": "wurtzite BeO", "HSE06": 21.6, "DD-r²SCAN": 21.7, "r²SCAN": 21.4}, {"member": "wurtzite ZnO", "HSE06": 19.8, "DD-r²SCAN": 19.0, "r²SCAN": 18.0}, {"member": "zircon-type HfSiO4", "HSE06": 10.2, "DD-r²SCAN": 9.8, "r²SCAN": 9.8}, {"member": "zircon-type ZrSiO4", "HSE06": 11.2, "DD-r²SCAN": 10.9, "r²SCAN": 11.0}, {"member": "α-Al2O3", "HSE06": 20.3, "DD-r²SCAN": 19.8, "r²SCAN": 19.9}, {"member": "α-quartz", "note": "This volume may depend on the supercell."}, {"member": "β-Ga2O3", "HSE06": 20.1, "DD-r²SCAN": 19.3, "r²SCAN": 19.1}, {"member": "θ-Al2O3", "HSE06": 16.5, "DD-r²SCAN": 16.2, "r²SCAN": 16.3}]}]}